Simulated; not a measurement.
{"formula": "Fr3LaBr6", "space_group": "P4_2/m", "property": "relaxed structure and formation energy", "method": {"name": "r²SCAN+rVV10", "program": "dft", "known_error": "On compounds with a large volume per atom in our tests, it missed measured formation enthalpies by 0.06 eV per atom and volumes by 1.7% on average."}, "notes": ["A learned potential took the relaxation's first steps, and DFT finished it. No distortion of lower symmetry was looked for, except any that an order of spins or orbitals brings, so the crystal may be unstable against one.", "The values with spin–orbit coupling rest on a further run, with no atom moved. All the others leave it out.", "The hull is built from a list of measured and predicted phases of these elements, in the same method. Most of those were relaxed by a learned potential and then loosely by DFT, which in a few left the potential's cell as it was.", "A label such as Fr1 counts that element's sites, in the structure's order.", "Nearly all the compounds of Fr from which the hull is built are copies of like elements' compounds, so a missing competing phase is likelier than usual.", "Francium has no stable isotope, so this crystal is radioactive.", "The gap of a halide in r²SCAN+rVV10 is typically 25 to 35% too narrow, by our tests.", "With spin–orbit coupling a gap in r²SCAN+rVV10 is usually too narrow, so it needn't be nearer the real one than the gap without."], "values": {"formation_energy_eV_per_atom": -2.14, "energy_above_hull_meV_per_atom": 1, "band_gap_eV": 4.58, "gap_is_direct": false, "least_direct_gap_eV": 4.6, "density_g_per_cm3": 5.21, "volume_Å3_per_atom": 41.03, "magnetic_order": "none", "formation_energy_with_spin_orbit_eV_per_atom": -2.138, "band_gap_with_spin_orbit_eV": 4.4, "least_direct_gap_with_spin_orbit_eV": 4.4, "dimensions_of_bonding": 3, "is_polar": false, "nearest_neighbours_Å": {"La–Br": 2.92, "Fr–Br": 3.63}, "neighbours": {"Fr1": "8 Br (4 at 3.71 and 4 at 3.72 Å) [FrBr₈ cube]", "Fr2": "10 Br at 3.63 to 4.13 Å", "La": "6 Br (2 at 2.92 and 4 at 2.94 Å) [LaBr₆ octahedron]", "Br1": "1 La at 2.92 Å and 4 Fr (1 at 3.63, 1 at 3.67 and 2 at 4.13 Å)", "Br2": "1 La at 2.94 Å and 5 Fr at 3.71 to 4.03 Å"}, "lowest_mixture_of_other_formulas": [{"formula": "Fr2LaBr5", "space_group": "Pnma", "share_of_atoms": 0.8, "formation_energy_eV_per_atom": -2.179, "structure_is_by_analogy": true}, {"formula": "FrBr", "space_group": "Pm-3m", "share_of_atoms": 0.2, "formation_energy_eV_per_atom": -1.992, "structure_is_by_analogy": true}], "energy_above_that_mixture_meV_per_atom": 1}, "structure": {"cell": {"a": 10.007, "c": 8.196}, "sites": [["Fr", "2a", 0, 0, 0], ["Fr", "4j", 0.4078, 0.2348, 0], ["La", "2c", 0, 0.5, 0], ["Br", "4j", 0.2807, 0.579, 0], ["Br", "8k", 0.0683, 0.3017, 0.2516]], "relaxed_in": "r²SCAN+rVV10", "before_relaxation": {"source": "a guess, made by putting other elements into another crystal's structure, with its cell estimated from like compounds, by learned potentials and a fit to DFT's volumes", "space_group": "P4_2/m", "cell": {"a": 10.15, "c": 8.344}, "sites": [["Fr", "2a", 0, 0, 0], ["Fr", "4j", 0.4143, 0.2326, 0], ["La", "2c", 0, 0.5, 0], ["Br", "4j", 0.2843, 0.5719, 0], ["Br", "8k", 0.0622, 0.3002, 0.2524]]}}, "notes_on_the_results": {"notes": ["The formation energy is relative to bcc Fr (a calculated form, as the solid has never been made), double hcp La and solid Br₂.", "Another structure of this formula, one built by analogy with a form of Cs₃LaBr₆, in space group C2/c, lies 9 meV per atom above the crystal.", "The relaxed crystal is itself among the listed phases, one built by analogy with a form of Cs₃LaI₆.", "No moments survive from a start with parallel spins.", "The band gap is indirect, from R to M. The least direct gap lies at R."]}, "run_times": {"relaxation_and_ground_state": ["The learned potential PET-MAD, first guess at the structure, which DFT may not use (20 atoms): 11 s on 4 vCPUs (Intel Xeon).", "r²SCAN+rVV10 single point (20 atoms, 3×3×3 k-mesh, spin-polarised): 66 s on 16 vCPUs (Intel Xeon).", "r²SCAN+rVV10 single point (20 atoms, 8 k-points): 55 s on 4 vCPUs (Intel Xeon).", "r²SCAN+rVV10 relaxation, 2 runs (20 atoms): 21 s (54 k-points, 2 steps) and 48 s (3×3×3 k-mesh, 6 steps) on 16 vCPUs (AMD EPYC).", "r²SCAN+rVV10 single point with band energies, 2 runs (20 atoms, 3×3×3 k-mesh): 19 s (bands at 39 k-points) and 39 s (bands at 35 k-points) on 16 vCPUs.", "r²SCAN+rVV10+SOC single point with band energies, 2 runs (20 atoms, 8 k-points): 1.8 min (bands at 12 k-points) and 11 min (with a search for the band edges over many further k-points) on 16 vCPUs (AMD EPYC).", "Together these used 4.4 vCPU-hours."]}}